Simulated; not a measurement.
{"formula": "CsCdHfF7", "space_group": "Cmcm", "property": "Bader charges", "method": {"name": "r²SCAN, with Bader's analysis of the density", "program": "our DFT code", "known_error": "In our tests on over 100 crystals, our DFT code's and VASP's mean charges of an element differed by 0.01 e in the median, and by about 0.3 e at most, in perchlorates, where our DFT code's match a calculation with all the electrons."}, "notes": ["A Bader charge is not an oxidation state: in a salt it's usually smaller, and in an alloy it also counts how the atoms share the space.", "Our own script averages the atoms' charges, and gives any maximum of the density on a bond between two like atoms of a non-metal or metalloid to those atoms.", "The values leave out spin–orbit coupling.", "The remaining notes are on the crystal's structure and ground state.", "The gap of a halide in r²SCAN is typically 25 to 35% too narrow, by our tests."], "values": {"mean_charges_e": {"Cs": 0.94, "Cd": 1.56, "Hf": 2.92, "F": -0.77}, "mean_basin_volumes_Å3": {"Cs": 34.5, "Cd": 13.9, "Hf": 9.4, "F": 15.2}}, "structure": {"cell": {"a": 6.792, "b": 11.354, "c": 8.594}, "sites": [["Cs", "4a", 0, 0, 0], ["Cd", "4c", 0, 0.309, 0.25], ["Hf", "4c", 0, 0.6904, 0.25], ["F", "4c", 0, 0.5105, 0.25], ["F", "8f", 0, 0.3025, 0.5155], ["F", "8g", 0.1773, 0.8424, 0.25], ["F", "8g", 0.2054, 0.143, 0.25]], "relaxed_in": "r²SCAN", "starting_structure": "a guess, made by putting other elements into another crystal's structure, and relaxing or resizing it with learned potentials"}, "ground_state": {"method": "r²SCAN", "program": "our DFT code", "energy_above_hull_meV_per_atom": 0, "magnetic_order": "none"}, "run_times": {"this_property": ["Our DFT code, r²SCAN single point with Bader charges (20 atoms, 144 k-points): 67 s on 4 vCPUs (Intel Xeon)."]}}